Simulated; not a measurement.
{"material": "amorphous Si₇₀Mg₂₅Y₅ oxide", "family": "silicate, aluminate and oxynitride glasses", "design": {"Al": 0, "Mg": 25, "Sr": 0, "La": 0, "Y": 5, "Sc": 0, "Ta": 0, "Ti": 0, "nitrogen": 0}, "nominal_atomic_percent": {"Si": 25.69, "Mg": 9.17, "Y": 1.83, "O": 63.3}, "method": "One small cell of this glass, which a learned potential quenched from the melt. r²SCAN in the DFT code relaxed the atoms without spin, in a cell whose volume the potential had set, and HSE06 was run on the result. A gap lies between a cell's highest filled and lowest empty levels at Γ, so tail and defect states count. The formation energy is from the elements' crystals and O₂ and N₂ molecules, with no correction. The quench is many orders of magnitude faster than any real melt's, and the glass has no hydrogen or pores, so a deposited film may be denser or lighter. This composition may crystallise or unmix when it is really melted.", "check_against_measurements": "None of these values has been checked against measurements.", "atoms_in_the_cell": {"Mg": 7, "O": 50, "Si": 20, "Y": 2}, "shows_crystalline_order": false, "formation_energy_ev_per_atom": -2.959, "r2scan_gap_ev": 4.251, "hse06_gap_ev": 5.343, "relaxation": {"converged": true, "steps": 8, "energy_change_ev": -0.15, "largest_force_left_ev_per_angstrom": 0.018}, "structure_from_the_learned_potential": {"cubic_cell_side_angstrom": 10.347, "positions_angstrom": {"Mg": [[5.64, 9.176, 6.576], [4.933, 2.025, 6.8], [10.237, 3.263, 6.787], [2.814, 8.515, 9.344], [1.057, 8.506, 6.97], [8.407, 8.701, 6.771], [1.803, 1.43, 8.755]], "O": [[0.13, 1.795, 5.484], [0.167, 2.357, 8.486], [8.332, 1.076, 9.322], [3.262, 7.212, 2.944], [1.448, 4.189, 5.741], [10.324, 2.372, 2.326], [7.713, 2.336, 2.276], [4.205, 0.975, 0.99], [5.701, 7.901, 3.458], [8.313, 3.494, 8.112], [6.421, 4.714, 9.774], [4.15, 9.125, 7.821], [10.262, 5.385, 7.272], [9.756, 7.889, 7.859], [8.045, 6.868, 3.559], [4.436, 3.454, 5.477], [6.231, 10.119, 10.102], [0.117, 6.743, 2.339], [5.967, 1.791, 8.352], [5.437, 6.4, 1.346], [3.993, 5.785, 6.671], [9.095, 0.15, 1.716], [4.424, 6.395, 9.237], [9.869, 9.484, 5.775], [1.217, 7.012, 5.458], [10.002, 6.264, 9.965], [4.579, 0.32, 5.882], [6.156, 4.42, 7.122], [5.939, 5.642, 4.802], [2.341, 2.569, 0.112], [1.895, 9.926, 8.194], [6.412, 0.087, 2.33], [9.8, 5.358, 4.637], [2.646, 4.553, 8.716], [0.549, 0.057, 3.57], [7.978, 6.06, 8.262], [4.096, 4.353, 0.558], [1.549, 5.06, 0.818], [1.53, 0.491, 1.217], [9.109, 3.28, 0.203], [1.738, 7.796, 0.525], [2.17, 7.113, 8.067], [2.322, 9.511, 5.657], [2.752, 2.181, 2.874], [7.137, 9.824, 7.645], [2.931, 1.576, 7.134], [4.534, 8.832, 1.285], [8.874, 4.682, 2.328], [6.929, 7.922, 5.749], [8.371, 0.612, 4.174]], "Si": [[0.207, 0.765, 2.115], [5.106, 4.846, 5.942], [8.996, 3.192, 1.791], [4.674, 7.523, 2.271], [9.862, 0.448, 4.878], [9.073, 2.477, 9.169], [7.176, 4.66, 8.336], [5.145, 5.482, 0.066], [0.804, 6.544, 0.772], [6.669, 7.064, 4.425], [3.216, 10.189, 6.908], [9.299, 5.938, 3.214], [6.853, 0.552, 8.808], [3.268, 5.977, 8.105], [7.837, 0.752, 2.634], [2.791, 1.59, 1.407], [5.372, 10.204, 1.092], [9.573, 6.413, 8.406], [2.607, 4.192, 10.316], [0.623, 5.568, 5.758]], "Y": [[2.472, 2.412, 4.996], [1.754, 8.332, 3.865]]}}, "structure_relaxed_by_dft": {"cubic_cell_side_angstrom": 10.347, "positions_angstrom": {"Mg": [[5.637, 9.223, 6.604], [4.931, 2.038, 6.871], [10.302, 3.262, 6.776], [2.783, 8.51, 9.285], [1.035, 8.535, 6.965], [8.399, 8.773, 6.813], [1.762, 1.41, 8.73]], "O": [[0.162, 1.828, 5.447], [0.136, 2.344, 8.46], [8.299, 1.115, 9.372], [3.308, 7.223, 3.003], [1.527, 4.197, 5.773], [10.272, 2.362, 2.343], [7.67, 2.317, 2.186], [4.18, 0.942, 0.966], [5.773, 7.879, 3.46], [8.28, 3.495, 8.123], [6.454, 4.732, 9.819], [4.146, 9.17, 7.851], [10.224, 5.37, 7.186], [9.749, 7.888, 7.837], [8.119, 6.846, 3.664], [4.475, 3.448, 5.502], [6.236, 10.102, 10.125], [0.082, 6.702, 2.258], [5.902, 1.808, 8.452], [5.416, 6.377, 1.363], [3.973, 5.793, 6.648], [9.079, 0.144, 1.709], [4.407, 6.35, 9.238], [9.853, 9.545, 5.802], [1.173, 7.034, 5.446], [10.05, 6.205, 9.885], [4.563, 0.361, 5.916], [6.114, 4.452, 7.181], [5.97, 5.645, 4.838], [2.33, 2.553, 0.098], [1.873, 9.925, 8.175], [6.389, 0.091, 2.363], [9.929, 5.237, 4.523], [2.644, 4.533, 8.706], [0.539, 0.048, 3.563], [7.978, 6.065, 8.238], [4.108, 4.315, 0.545], [1.581, 5.051, 0.806], [1.494, 0.496, 1.2], [9.179, 3.308, 0.195], [1.741, 7.767, 0.478], [2.155, 7.086, 8.048], [2.342, 9.512, 5.666], [2.745, 2.147, 2.867], [7.125, 9.914, 7.643], [2.901, 1.586, 7.136], [4.555, 8.818, 1.333], [8.768, 4.667, 2.315], [6.93, 7.95, 5.789], [8.378, 0.669, 4.155]], "Si": [[0.183, 0.761, 2.119], [5.11, 4.856, 5.963], [8.967, 3.189, 1.772], [4.708, 7.51, 2.303], [9.863, 0.475, 4.869], [9.057, 2.495, 9.168], [7.168, 4.677, 8.366], [5.14, 5.468, 0.072], [0.814, 6.516, 0.718], [6.716, 7.062, 4.475], [3.218, 10.209, 6.926], [9.318, 5.894, 3.178], [6.826, 0.588, 8.848], [3.257, 5.959, 8.096], [7.824, 0.757, 2.617], [2.769, 1.577, 1.398], [5.373, 10.191, 1.106], [9.571, 6.408, 8.352], [2.618, 4.171, 10.298], [0.658, 5.555, 5.708]], "Y": [[2.532, 2.395, 5.013], [1.809, 8.365, 3.903]]}}, "run_times": ["a learned potential's quench at 7 K/ps in LAMMPS, 4 melts to a run, 4 runs (398 to 401 atoms): 2,750 to 4,533 s each on 4 vCPUs (AMD EPYC, Intel Xeon).", "a learned potential's quench of 6 small cells in LAMMPS (79 atoms): 291 s on 4 vCPUs (AMD EPYC).", "r²SCAN relaxation, 6 runs (79 atoms): 37 to 169 s each on 16 vCPUs (Intel Xeon).", "r²SCAN single point, 6 runs (79 atoms): 7 to 14 s each on 16 vCPUs (AMD EPYC, Intel Xeon).", "HSE06 single point, 6 runs (79 atoms): 14 to 46 s each on 16 vCPUs (AMD EPYC, Intel Xeon)."]}